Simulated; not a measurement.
{"formula": "Ba2HfTe2S2", "space_group": "I4/mmm", "property": "lattice thermal conductivity", "of": {"temperature_K": 300}, "method": {"name": "the phonons' Boltzmann equation with three-phonon, four-phonon and isotope scattering, and wave-like tunnelling between branches, on forces from r²SCAN+rVV10", "program": "The DFT code, phono3py 4.13 and FourPhonon 1.3, with our own scripts for the force constants", "known_error": "In our test of r²SCAN near 300 K on 44 crystals that are bonded in three dimensions, it lay typically 13% above single crystals' measured values and 50% above polycrystals', and one in ten was off by a factor of 2."}, "notes": ["The crystal is taken as perfectly ordered, and any mixing of its elements on one kind of site, as in a solid solution, would usually lower the conductivity, and greatly if their masses differ widely.", "The conductivity is a mean over directions, for the perfect lattice as it is at 0 K, whether or not that survives to this temperature.", "The force constants were fitted to the forces in 98 randomly displaced supercells, with Born charges found by perturbation theory with r²SCAN.", "The strongest bonds set the cubic forces' share, which says little of a loosely held atom.", "The carriers' medians are weighted by the heat that each mode carries, and that of the free path needn't be the product of the other two. These medians follow whichever modes still carry the heat, so more scattering can raise them.", "The carriers' speed along a direction is only its part that way, and the figures that name no direction are of the mean.", "Branches are counted from the lowest at each wavevector.", "The phonons' mesh has 2,250 wavevectors, and a listed mode's share of the heat is that of all its equivalent wavevectors together. The modes nearest Γ also stand for the longer waves that the mesh misses, so their shares, and those of the lowest frequencies, depend on the mesh.", "Tunnelling between branches is in the conductivity, and is left out of the shares of the heat and of the medians.", "Wavevectors q are in the reciprocal axes of the conventional cell.", "The values leave out spin–orbit coupling.", "The remaining notes are on the crystal's structure and ground state.", "The ground state's two gaps alone don't show whether spin–orbit coupling has inverted the bands.", "With spin–orbit coupling a gap in r²SCAN+rVV10 is usually too narrow, unless the bands are inverted, so it needn't be nearer the real one than the gap without."], "caution": "The crystal's structure or ground state is in some doubt; see the notes after the results.", "values": {"conductivity_W_per_m_K": 3.0, "conductivity_by_axis_W_per_m_K": {"a": 3.7, "b": 3.7, "c": 1.6}, "isotopically_pure_conductivity_W_per_m_K": 3.0, "conductivity_in_100_nm_grains_W_per_m_K": 2.2, "conductivity_by_axis_within_one_100_nm_grain_W_per_m_K": {"a": 2.8, "b": 2.8, "c": 0.89}, "frequency_below_which_heat_is_carried_in_100_nm_grains_cm-1": {"50%": 57, "90%": 148}, "percent_of_heat_by_the_lowest_three_branches_in_100_nm_grains": 52, "lattice_thermal_diffusivity_mm2_per_s": 2.3, "isochoric_heat_capacity_MJ_per_m3_K": 1.28, "heat_carriers": {"median_free_path_nm": 22, "median_speed_km_per_s": 1.8, "median_lifetime_ps": 11, "percent_of_heat_capacity_that_carries_half_the_heat": 2.3}, "heat_carriers_along_the_best_direction": {"median_speed_km_per_s": 1.7, "median_lifetime_ps": 10, "percent_of_heat_capacity_that_carries_half_the_heat": 1.8}, "heat_carriers_along_the_worst_direction": {"median_speed_km_per_s": 1.6, "median_lifetime_ps": 23, "percent_of_heat_capacity_that_carries_half_the_heat": 0.18}, "frequency_below_which_heat_is_carried_cm-1": {"50%": 44, "90%": 133}, "percent_of_heat_by_frequency_cm-1": {"0 to 20": 18, "20 to 40": 27, "40 to 60": 20, "60 to 80": 14, "80 to 100": 6, "100 to 120": 4, "120 to 140": 4, "140 to 160": 4, "over 160": 5}, "percent_of_heat_by_branch": {"1": 23, "2": 22, "3": 18, "4": 5, "5": 3, "6": 4, "7 to 21": 25}, "modes_that_carry_the_most_heat": [{"branch": 3, "at": "q = (1/15, 0, 1/5)", "equivalent_wavevectors": 8, "frequency_cm-1": 22, "speed_km_per_s": 3.7, "lifetime_ps": 60, "percent_of_heat": 3.1}, {"branch": 1, "at": "q = (1/15, 0, 0)", "equivalent_wavevectors": 4, "frequency_cm-1": 8, "speed_km_per_s": 1.7, "lifetime_ps": 340, "percent_of_heat": 2.4}, {"branch": 2, "at": "q = (0, 0, 1/5)", "equivalent_wavevectors": 2, "frequency_cm-1": 6, "speed_km_per_s": 1.6, "lifetime_ps": 930, "percent_of_heat": 2.3}, {"branch": 1, "at": "q = (0, 0, 1/5)", "equivalent_wavevectors": 2, "frequency_cm-1": 6, "speed_km_per_s": 1.6, "lifetime_ps": 930, "percent_of_heat": 2.3}, {"branch": 3, "at": "q = (1/15, 0, 0)", "equivalent_wavevectors": 4, "frequency_cm-1": 19, "speed_km_per_s": 4.1, "lifetime_ps": 54, "percent_of_heat": 2.1}, {"branch": 3, "at": "q = (1/15, 1/15, 1/5)", "equivalent_wavevectors": 8, "frequency_cm-1": 29, "speed_km_per_s": 3.9, "lifetime_ps": 24, "percent_of_heat": 1.2}, {"branch": 2, "at": "q = (1/15, 0, 4/5)", "equivalent_wavevectors": 8, "frequency_cm-1": 28, "speed_km_per_s": 2.8, "lifetime_ps": 45, "percent_of_heat": 0.9}, {"branch": 3, "at": "q = (2/15, 1/15, 1/5)", "equivalent_wavevectors": 16, "frequency_cm-1": 41, "speed_km_per_s": 3.3, "lifetime_ps": 15, "percent_of_heat": 0.9}], "heat_capacity_weighted_anharmonic_linewidth_percent_of_frequency": 2.4, "cubic_forces_at_classical_thermal_displacements_percent_of_harmonic": 18, "four_phonon_percent_of_heat_carrying_phonons_scattering": 11, "tunnelling_percent_of_conductivity": 5}, "structure": {"cell": {"a": 4.995, "c": 17.385}, "sites": [["Ba", "4e", 0, 0, 0.3689], ["Hf", "2a", 0, 0, 0], ["Te", "4e", 0, 0, 0.1674], ["S", "4c", 0, 0.5, 0]], "relaxed_in": "r²SCAN+rVV10", "starting_structure": "a guess, made by putting other elements into another crystal's structure, and relaxing or resizing it with learned potentials"}, "ground_state": {"method": "r²SCAN+rVV10", "program": "dft", "energy_above_hull_meV_per_atom": 0, "magnetic_order": "none"}, "notes_on_the_results": {"notes": ["The conductivity would be 13% higher without four-phonon scattering, and unchanged in the relaxation-time approximation.", "Our own correction for the longest sound waves, which phono3py's mesh samples poorly, gives 7% of the conductivity.", "The grains' walls are taken to scatter every phonon. The conductivity in grains includes 0.15 W/(m K) of tunnelling, which was calculated again with the walls' scattering added to the modes' widths. The values by axis within one grain include tunnelling.", "Tunnelling isn't calculated again for the mean values without four-phonon scattering and with one isotope of each element, but is held at 0.15 W/(m K).", "By the fitted force constants, the lowest optical mode at Γ is 52 cm⁻¹, moving the atoms mostly perpendicular to c, with 57% of its kinetic energy on Ba and 43% on Te; and the lowest mode of the waves that double the cell, at the zone-boundary point q = (0, 0, 1), is 21 cm⁻¹, moving the atoms mostly perpendicular to c, with 35% of its kinetic energy on Ba, 28% on Te and 28% on Hf. Under 40 cm⁻¹ the fit can be off by tens of cm⁻¹, and can hide a weak instability. A mode can be low because its atoms are heavy, so these shares needn't show which atom is held most loosely.", "A separate calculation of its harmonic spectrum, by frozen waves, found no imaginary mode at its own wavevectors.", "The remaining notes are on the crystal's structure and ground state.", "In r²SCAN+rVV10, a gap as narrow as this crystal's is often half the real one, or less."]}, "run_times": {"this_property": ["Drawing of randomly displaced supercells: 1 s on 4 vCPUs (Intel Xeon).", "r²SCAN+rVV10 single point, 102 runs: from 14 s (28 atoms, 24 k-points) to 38 s (35 atoms, 36 k-points) on 16 vCPUs (AMD EPYC), summing to 37 min.", "r²SCAN DFPT permittivity and Born charges with their ground state (7 atoms, 243 k-points, further k-points of its own for the field's response): 41 s on 16 vCPUs (AMD EPYC).", "phono3py and FourPhonon, phonon Boltzmann transport with three-phonon scattering and randomly sampled four-phonon processes, after a fit of force constants to given forces (7 atoms, 2,250 three-phonon q-points): 4.4 min on 16 vCPUs (AMD EPYC).", "Together these used 11 vCPU-hours."]}}